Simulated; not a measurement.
{"material": "amorphous Si₇₇Y₁₃Mg₅Ta₅ oxynitride with 17% N", "family": "silicate, aluminate and oxynitride glasses", "design": {"Al": 0, "Mg": 5, "Sr": 0, "La": 0, "Y": 13, "Sc": 0, "Ta": 5, "Ti": 0, "nitrogen": 17}, "nominal_atomic_percent": {"Si": 27.89, "Y": 4.71, "Mg": 1.81, "Ta": 1.81, "O": 52.93, "N": 10.84}, "method": "One small cell of this glass, which a learned potential quenched from the melt. r²SCAN in the DFT code relaxed the atoms without spin, in a cell whose volume the potential had set, and HSE06 was run on the result. A gap lies between a cell's highest filled and lowest empty levels at Γ, so tail and defect states count. The formation energy is from the elements' crystals and O₂ and N₂ molecules, with no correction. The quench is many orders of magnitude faster than any real melt's, and the glass has no hydrogen or pores, so a deposited film may be denser or lighter. This composition may crystallise, unmix or lose nitrogen when it is really melted.", "check_against_measurements": "None of these values has been checked against measurements.", "atoms_in_the_cell": {"Mg": 1, "N": 9, "O": 43, "Si": 23, "Ta": 2, "Y": 3}, "shows_crystalline_order": false, "formation_energy_ev_per_atom": -2.583, "r2scan_gap_ev": 3.785, "hse06_gap_ev": 4.79, "relaxation": {"converged": true, "steps": 7, "energy_change_ev": -0.151, "largest_force_left_ev_per_angstrom": 0.046}, "structure_from_the_learned_potential": {"cubic_cell_side_angstrom": 10.373, "positions_angstrom": {"Mg": [[3.45, 6.854, 4.569]], "N": [[9.634, 1.313, 0.908], [8.359, 3.56, 2.163], [7.563, 6.207, 6.86], [5.491, 7.401, 7.755], [5.588, 0.167, 2.304], [7.015, 5.238, 4.197], [7.931, 9.2, 1.038], [2.346, 0.486, 5.874], [6.993, 6.081, 9.78]], "O": [[5.834, 4.498, 7.795], [1.303, 1.635, 8.214], [7.268, 3.326, 9.652], [1.711, 9.565, 9.738], [2.63, 8.023, 5.823], [1.229, 6.925, 3.668], [0.368, 7.447, 9.096], [6.411, 7.8, 4.971], [0.608, 9.546, 7.317], [7.23, 9.059, 7.389], [9.77, 4.467, 10.034], [6.24, 0.598, 5.095], [0.902, 8.554, 1.626], [10.269, 2.018, 3.415], [9.12, 6.501, 1.185], [6.104, 2.697, 3.486], [1.012, 9.469, 4.167], [6.915, 7.335, 2.387], [8.854, 3.873, 5.667], [6.247, 4.784, 1.661], [4.118, 5.461, 9.775], [3.042, 10.191, 1.474], [2.987, 7.541, 0.682], [4.733, 6.631, 3.169], [5.007, 10.228, 7.495], [0.498, 4.497, 3.842], [3.467, 1.505, 3.594], [4.55, 2.874, 9.313], [5.556, 9.117, 9.981], [1.19, 5.392, 6.096], [2.112, 3.962, 10.28], [9.498, 9.891, 9.304], [10.243, 1.487, 6.116], [2.781, 4.205, 7.799], [7.149, 0.776, 10.282], [4.439, 2.119, 6.059], [3.737, 5.157, 5.378], [8.027, 0.989, 3.135], [6.491, 1.955, 7.56], [3.623, 9.366, 3.911], [2.094, 3.071, 5.458], [9.273, 8.224, 3.163], [9.383, 6.347, 5.038]], "Si": [[6.778, 7.692, 6.558], [6.42, 5.968, 8.194], [6.401, 9.991, 0.801], [8.148, 5.365, 5.506], [6.032, 3.109, 8.618], [3.148, 1.778, 5.18], [2.609, 4.547, 6.257], [8.387, 7.805, 1.859], [6.234, 6.708, 3.747], [6.484, 1.1, 3.54], [3.927, 0.134, 2.785], [8.692, 0.128, 0.183], [5.774, 9.014, 8.29], [9.039, 1.995, 2.311], [0.491, 5.862, 4.69], [3.432, 4.11, 9.306], [2.256, 8.961, 0.758], [6.908, 4.013, 2.948], [2.404, 9.368, 5.068], [0.486, 8.346, 3.179], [5.597, 1.068, 6.542], [0.429, 9.02, 8.84], [1.041, 0.691, 6.962]], "Ta": [[0.023, 2.972, 4.971], [7.984, 4.738, 0.367]], "Y": [[0.871, 6.094, 0.201], [5.076, 6.629, 0.837], [0.516, 2.554, 9.889]]}}, "structure_relaxed_by_dft": {"cubic_cell_side_angstrom": 10.373, "positions_angstrom": {"Mg": [[3.489, 6.868, 4.621]], "N": [[9.678, 1.301, 0.942], [8.355, 3.541, 2.17], [7.559, 6.207, 6.851], [5.501, 7.413, 7.737], [5.567, 0.167, 2.282], [7.003, 5.259, 4.177], [7.947, 9.194, 1.018], [2.377, 0.472, 5.87], [6.971, 6.081, 9.778]], "O": [[5.838, 4.499, 7.777], [1.448, 1.588, 8.288], [7.263, 3.345, 9.636], [1.687, 9.561, 9.761], [2.617, 8.013, 5.847], [1.218, 6.926, 3.695], [0.304, 7.464, 9.097], [6.391, 7.801, 4.975], [0.642, 9.555, 7.335], [7.22, 9.091, 7.36], [9.779, 4.45, 10.051], [6.212, 0.612, 5.076], [0.88, 8.516, 1.627], [10.221, 1.962, 3.487], [9.111, 6.491, 1.208], [6.088, 2.71, 3.468], [1.019, 9.465, 4.158], [6.905, 7.362, 2.384], [8.811, 3.853, 5.611], [6.27, 4.796, 1.642], [4.13, 5.456, 9.734], [2.999, 10.19, 1.49], [2.978, 7.54, 0.687], [4.723, 6.65, 3.168], [4.988, 10.23, 7.471], [0.508, 4.468, 3.808], [3.502, 1.494, 3.594], [4.558, 2.87, 9.289], [5.58, 9.149, 9.963], [1.173, 5.342, 6.072], [2.145, 3.952, 10.296], [9.495, 9.938, 9.293], [10.334, 1.575, 6.234], [2.767, 4.188, 7.797], [7.181, 0.804, 10.321], [4.434, 2.132, 6.066], [3.76, 5.182, 5.425], [7.987, 0.966, 3.091], [6.501, 1.953, 7.546], [3.613, 9.34, 3.911], [2.116, 3.075, 5.425], [9.259, 8.238, 3.17], [9.381, 6.32, 5.009]], "Si": [[6.79, 7.702, 6.555], [6.398, 5.972, 8.189], [6.42, 10.003, 0.795], [8.128, 5.366, 5.484], [6.031, 3.111, 8.596], [3.153, 1.779, 5.171], [2.615, 4.548, 6.253], [8.384, 7.804, 1.865], [6.224, 6.729, 3.735], [6.454, 1.116, 3.523], [3.912, 0.104, 2.786], [8.716, 0.141, 0.202], [5.77, 9.025, 8.272], [9.02, 1.991, 2.322], [0.486, 5.829, 4.664], [3.441, 4.102, 9.295], [2.235, 8.951, 0.769], [6.917, 4.021, 2.942], [2.397, 9.349, 5.074], [0.476, 8.335, 3.191], [5.589, 1.076, 6.536], [0.415, 9.038, 8.853], [1.12, 0.699, 7.016]], "Ta": [[0.005, 2.98, 4.982], [7.965, 4.741, 0.345]], "Y": [[0.806, 6.111, 0.203], [5.068, 6.598, 0.817], [0.562, 2.537, 9.904]]}}, "run_times": ["a learned potential's quench at 7 K/ps in LAMMPS, 4 melts to a run, 4 runs (401 to 403 atoms): 3,247 to 3,753 s each on 4 vCPUs (AMD EPYC, Intel Xeon).", "a learned potential's quench of 6 small cells in LAMMPS (82 atoms): 224 s on 4 vCPUs (AMD EPYC).", "r²SCAN relaxation, 6 runs (78 to 82 atoms): 40 to 161 s each on 16 vCPUs (Intel Xeon).", "r²SCAN single point, 6 runs (78 to 82 atoms): 8 to 17 s each on 16 vCPUs (Intel Xeon).", "HSE06 single point, 6 runs (78 to 82 atoms): 21 to 38 s each on 16 vCPUs (Intel Xeon)."]}